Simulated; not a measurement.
{"subject": "Segregation of Ag to the (10-11)[1-210] symmetric tilt boundary of Ru (hcp)", "series": ["Guests at the (10-11)[1-210] symmetric tilt boundary of Ru (hcp), in which the guest changes", "Ag at the grain boundaries of Ru (hcp), in which the boundary changes", "Ag at the (10-11)[1-210] symmetric tilt boundary of hcp metals, in which the host changes"], "method": "Plane-wave PAW r²SCAN, at a cutoff of 450 eV, with no spin–orbit coupling, zero-point energy or entropy. The periodic cell has 140 sites and one guest for every 0.66 nm² of the boundary, 8.3 Å from its images. Its size is fixed, and its second boundary, whose atoms are held, is 14.4 Å away. The learned potential PET-MAD proposed forms at the boundary from 19 starts. r²SCAN relaxed 4 of those forms, mostly the likeliest to be lowest. The perfect crystal, in a cell of 96 sites, was searched likewise. The starts had the guest both on sites and in holes, and an atom that it replaces goes to the perfect crystal. A guest beside a vacancy wasn't tried, and a large one may lie lower there. Relaxations ran to 0.015 eV/Å, looser than the program's default, on 6 k-points with a Gaussian smearing of 0.25 eV. Each energy is a single point on 29 k-points, at a smearing of 0.15 eV, with a search for lower electronic states, extrapolated to no smearing. In those the program solves a few k-points and interpolates to the rest, which isn't its default, and the search's trials take a coarser mesh. The other cells' meshes are about as dense. The other methods are such single points on r²SCAN's lowest structures, scaled to their own volume of Ru: PBEsol (360 eV, lengths × 0.9954) and RPBE (360 eV, lengths × 1.0116). Neighbours are an element's atoms up to 1.25 times as far as its nearest. A segregation energy is a form's energy less that of the guest's lowest form in the perfect crystal, so a negative one means that the boundary binds it. Whether the guest would dissolve or precipitate isn't tested.", "known_errors": "In our tests on 14 cases in metals, twice the area moved the lowest segregation energy by 0.04 eV on average (6% of the mean size, and at most 0.20 eV), and the change in the work of separation by 0.05 eV on average (5% of the mean size, and at most 0.39 eV). Harder searches on other potentials found a form over 0.05 eV lower, in the bulk or at the boundary, in none of 40 random cases, and on the faces in 1 of 40.", "lab_check": "This sort missed its lab check, of segregation energies in metals. Differences between guests' enthalpies in one metal were off by 0.43 eV, or 139% of their measured size. The median of three of our higher-energy boundaries stood for a polycrystal. Ours is the lowest site's energy at 0 K, while a measurement is made hot, and averages over many sites.", "clean_boundary": {"method": "r²SCAN", "crystal": "hcp", "disorientation_deg": 57.59, "energy_J_m2": 0.591, "excess_volume_A": 0.06, "work_of_separation_J_m2": 5.73, "roomiest_hole_radius_A": 1.89, "roomiest_hole_radius_in_the_bulk_A": 1.89, "repeat_in_coincidence_cells": 1, "found_by": "A search of 1,969 trials on interatomic potentials, ranked by the learned PET-MAD, varied the grains' slide, the boundary's number of atoms and its repeat, at the crystal's composition. r²SCAN relaxed the lowest candidates, and this is the lowest of those that ended soundly, or the simplest that ties with it."}, "in_the_perfect_crystal": [{"form": "in place of Ru", "r²SCAN": {"site_without_the_guest": {"neighbours": "12 Ru at a mean 2.67 Å", "Voronoi_volume_A3": 13.5}, "guest_to_neighbours_A": {"Ru": [2.69, 2.69, 2.69, 2.7, 2.7, 2.7, 2.74, 2.74, 2.74, 2.74, 2.74, 2.74]}, "guest_Voronoi_volume_A3": 14.2, "largest_move_of_the_host_A": 0.06, "guest_Bader_charge_e": -0.12}}], "at_the_boundary": [{"form": "in place of Ru, on the plane (the roomiest site)", "such_places_per_nm2": 7.6, "r²SCAN": {"site_without_the_guest": {"neighbours": "13 Ru at a mean 2.75 Å", "Voronoi_volume_A3": 14.1}, "guest_to_neighbours_A": {"Ru": [2.65, 2.66, 2.66, 2.76, 2.76, 2.79, 2.79, 2.79, 2.79, 2.92, 2.92, 2.92, 2.92]}, "guest_Voronoi_volume_A3": 14.9, "largest_move_of_the_host_A": 0.07, "guest_Bader_charge_e": -0.09}}, {"form": "in place of Ru, 2.3 Å from the plane", "such_places_per_nm2": 15.21, "r²SCAN": {"site_without_the_guest": {"neighbours": "12 Ru at a mean 2.69 Å", "Voronoi_volume_A3": 13.7}, "guest_to_neighbours_A": {"Ru": [2.57, 2.66, 2.69, 2.69, 2.74, 2.74, 2.76, 2.76, 2.77, 2.78, 2.93, 2.93]}, "guest_Voronoi_volume_A3": 14.7, "largest_move_of_the_host_A": 0.1, "guest_Bader_charge_e": -0.1}}, {"form": "in place of Ru, 1.9 Å from the plane", "such_places_per_nm2": 15.21, "r²SCAN": {"site_without_the_guest": {"neighbours": "12 Ru at a mean 2.68 Å", "Voronoi_volume_A3": 13.6}, "guest_to_neighbours_A": {"Ru": [2.64, 2.66, 2.66, 2.72, 2.72, 2.74, 2.75, 2.75, 2.77, 2.77, 2.8, 2.8]}, "guest_Voronoi_volume_A3": 14.4, "largest_move_of_the_host_A": 0.12, "guest_Bader_charge_e": -0.12}}, {"form": "in place of Ru, on the plane (the tightest site)", "such_places_per_nm2": 7.6, "r²SCAN": {"site_without_the_guest": {"neighbours": "11 Ru at a mean 2.61 Å", "Voronoi_volume_A3": 13.0}, "guest_to_neighbours_A": {"Ru": [2.6, 2.6, 2.67, 2.67, 2.67, 2.67, 2.67, 2.69, 2.69, 2.72, 2.72]}, "guest_Voronoi_volume_A3": 13.8, "largest_move_of_the_host_A": 0.08, "guest_Bader_charge_e": -0.16}}], "cohesion": {"method": "The cell is parted at the weakest cut that was found for the clean boundary (others may be as weak) by 13 Å of vacuum, with a dipole correction, and relaxed. The change in the work of separation is the guest's energy on the faces less that in its lowest form at the boundary (Rice and Wang's measure), so a positive one strengthens it and a negative one embrittles it. This is ideal brittle parting, with no plasticity, and it matters only as far as the guest gathers there. r²SCAN relaxed 4 of the potential's forms on the faces.", "lab_check": "This sort passed its lab check, of the sign of a guest's effect on cohesion in metals. Most of those measurements are loose, and the size of the change is unchecked.", "with_the_guest_in_its_lowest_form_on_or_just_under_either_face": {"form": "added, 1.9 Å beyond the outermost plane of a face", "r²SCAN": {"guest_to_neighbours_A": {"Ru": [2.74, 2.74, 2.83, 2.83]}, "largest_move_of_the_host_A": 0.03, "guest_Bader_charge_e": 0.0, "change_in_work_function_eV": -0.52, "segregation_energy_eV": -2.15}, "change_in_work_of_separation_eV_per_guest": {"r²SCAN": -1.83, "PBEsol": -1.75, "RPBE": -1.95}, "at_this_coverage": {"r²SCAN": {"J_m2": -0.45, "percent_of_the_clean_work": -7.8}}, "agreement": "The methods agree on the sign. In r²SCAN, PBEsol and RPBE it lowers the work of separation of the boundary. They span 0.20 eV, or 10% of the largest."}, "with_the_guest_left_where_that_cut_finds_it": {"form": "in place of Ru, 0.2 Å beyond the outermost plane of a face", "r²SCAN": {"site_without_the_guest": {"neighbours": "9 Ru at a mean 2.65 Å"}, "guest_off_that_site_A": 0.48, "guest_to_neighbours_A": {"Ru": [2.67, 2.71, 2.71, 2.78, 2.78, 2.89, 2.89, 3.05, 3.05]}, "largest_move_of_the_host_A": 0.11, "guest_Bader_charge_e": -0.11, "change_in_work_function_eV": -0.05, "segregation_energy_eV": -1.73}, "change_in_work_of_separation_eV_per_guest": {"r²SCAN": -1.41, "PBEsol": -1.38, "RPBE": -1.39}, "at_this_coverage": {"r²SCAN": {"J_m2": -0.34, "percent_of_the_clean_work": -6.0}}, "agreement": "The methods agree on the sign. In r²SCAN, PBEsol and RPBE it lowers the work of this parting, which isn't the easiest. They span 0.03 eV, or 2% of the largest."}}, "structure": {"about": "The lowest form at the boundary, relaxed in r²SCAN, in Å, from the guest outwards. The boundary is normal to z.", "cell": [[6.76, -4.863, 0.0], [6.76, 4.863, 0.0], [0.0, 0.0, 28.861]], "atoms": "Ag 0.00 0.00 0.00; Ru 0.00 2.65 0.00; Ru 1.36 -2.28 0.00; Ru -1.36 -2.28 0.00; Ru -2.76 -0.03 0.00; Ru 2.76 -0.03 0.00; Ru 1.36 1.48 -1.94; Ru -1.36 1.48 -1.94; Ru 1.36 1.48 1.94; Ru -1.36 1.48 1.94; Ru -1.36 -1.17 -2.30; Ru -1.36 -1.16 2.30; Ru 1.36 -1.17 -2.30; Ru 1.36 -1.16 2.30; Ru -2.69 2.58 0.00; Ru 2.69 2.58 0.00; Ru 0.00 -3.44 -1.89; Ru 0.00 -3.44 1.89; Ru 0.00 0.33 -3.98; Ru 0.00 0.33 3.98; Ru 0.00 3.72 -2.29; Ru 0.00 3.72 2.29; Ru 4.05 1.42 1.89; Ru 4.05 1.42 -1.89; Ru -4.05 1.42 -1.89; Ru -4.05 1.42 1.89; Ru -4.05 -1.15 -2.27; Ru -4.05 -1.15 2.27; Ru 4.05 -1.15 2.27; Ru 4.05 -1.15 -2.27; Ru -2.71 0.34 -3.99; Ru 2.71 0.34 -3.99; Ru -2.71 0.34 3.99; Ru 2.71 0.34 3.99; Ru 0.00 -2.29 -4.30; Ru 0.00 -2.29 4.31; Ru -1.35 2.58 -4.31; Ru -1.35 2.58 4.32; Ru 1.36 2.58 4.32; Ru 1.36 2.58 -4.31; Ru -5.38 -0.01 0.00; Ru 5.38 -0.01 0.00; Ru -2.70 -2.27 -4.30; Ru 2.70 -2.27 -4.30; Ru -2.70 -2.27 4.30; Ru 2.70 -2.27 4.30; Ru -1.35 -0.79 -6.03; Ru 1.35 -0.79 -6.03; Ru -1.35 -0.79 6.03; Ru 1.35 -0.79 6.03; Ru 0.00 1.45 -6.37; Ru 0.00 1.45 6.37; Ru 5.40 0.34 -3.99; Ru -5.40 0.34 -3.99; Ru 5.40 0.34 3.99; Ru -5.40 0.34 3.99; Ru -2.70 1.45 -6.38; Ru -2.70 1.45 6.38; Ru 2.71 1.45 -6.37; Ru 2.71 1.45 6.38; Ru 0.00 4.07 6.02; Ru 0.00 4.07 -6.02; Ru -4.05 -0.79 -6.02; Ru 4.06 -0.79 -6.02; Ru -4.05 -0.79 6.03; Ru 4.06 -0.79 6.03; Ru -1.35 -3.41 -6.37; Ru 1.36 -3.41 -6.37; Ru -1.35 -3.41 6.37; Ru 1.36 -3.41 6.37; Ru 0.00 -1.92 -8.07; Ru 0.00 -1.92 8.07; Ru -1.35 0.33 -8.42; Ru 1.35 0.33 -8.42; Ru -1.35 0.33 8.42; Ru 1.35 0.33 8.42; Ru -1.35 2.95 -8.07; Ru 1.35 2.95 -8.07; Ru -1.35 2.95 8.07; Ru 1.35 2.95 8.07; Ru -2.70 -1.92 -8.07; Ru -2.70 -1.92 8.08; Ru 2.71 -1.92 -8.07; Ru 2.71 -1.92 8.08; Ru -4.06 0.33 -8.42; Ru -4.05 0.33 8.42; Ru 4.06 0.33 -8.42; Ru 4.06 0.33 8.42; Ru 0.00 -4.54 -8.42; Ru 0.00 -4.54 8.42; Ru 0.00 1.81 -10.14; Ru 0.00 1.81 10.14; Ru 0.00 -0.80 -10.46; Ru 0.00 -0.80 10.46; Ru -2.70 1.81 -10.14; Ru 2.71 1.81 -10.14; Ru -2.70 1.81 10.14; Ru 2.71 1.81 10.14; Ru -1.35 -3.05 -10.14; Ru 1.35 -3.05 -10.14; Ru -1.35 -3.05 10.14; Ru 1.35 -3.05 10.14; Ru -2.70 -0.80 -10.46; Ru -2.70 -0.80 10.46; Ru 2.71 -0.80 -10.46; Ru 2.71 -0.80 10.46; Ru -5.41 -0.80 -10.46; Ru -5.41 -0.80 10.46; Ru 5.41 -0.80 -10.46; Ru 5.41 -0.80 10.46; Ru -1.35 0.69 -12.16; Ru 1.35 0.69 -12.16; Ru -1.35 0.69 12.16; Ru 1.35 0.69 12.16; Ru -1.35 -1.89 -12.55; Ru 1.36 -1.89 -12.55; Ru -1.35 -1.89 12.55; Ru 1.36 -1.89 12.55; Ru -4.05 0.69 -12.16; Ru -4.05 0.68 12.16; Ru 4.06 0.69 -12.16; Ru 4.06 0.69 12.16; Ru 0.00 -4.18 -12.15; Ru 0.00 -4.18 12.16; Ru 0.00 2.97 -12.55; Ru 0.00 2.97 12.55; Ru -4.05 -1.89 -12.55; Ru -4.05 -1.89 12.55; Ru 4.06 -1.89 -12.55; Ru 4.06 -1.89 12.55; Ru 0.00 -0.46 -14.43; Ru -1.35 1.78 -14.43; Ru 1.36 1.78 -14.43; Ru -2.70 -0.46 -14.43; Ru 2.71 -0.46 -14.43; Ru 0.00 -3.09 -14.43; Ru -4.05 1.78 -14.43; Ru 4.06 1.78 -14.43; Ru -5.41 -0.46 -14.43; Ru 5.41 -0.46 -14.43"}, "run_times": ["relaxations with the learned potential PET-MAD, which propose the guest's sites, 3 runs (96 to 140 atoms): 166 to 204 s each on 16 vCPUs (AMD EPYC).", "r²SCAN relaxation, 10 runs (96 to 140 atoms): 79 to 736 s each on 8 vCPUs (AMD EPYC, Intel Xeon).", "r²SCAN single point, with a search for lower electronic states, in the DFT code, 2 runs (96 atoms): 659 to 938 s each on 8 vCPUs (AMD EPYC).", "PBEsol stresses of the perfect crystal, for its lattice, in the DFT code (2 atoms): 13 s on 16 vCPUs (AMD EPYC).", "PBEsol single point, with a search for lower electronic states, in the DFT code, 2 runs (96 atoms): 295 to 612 s each on 8 vCPUs (AMD EPYC).", "RPBE stresses of the perfect crystal, for its lattice, in the DFT code (2 atoms): 13 s on 16 vCPUs (AMD EPYC).", "RPBE single point, with a search for lower electronic states, in the DFT code, 2 runs (96 atoms): 255 to 512 s each on 8 vCPUs (AMD EPYC).", "r²SCAN single point, with a search for lower electronic states, in the DFT code, 2 runs (140 atoms): 46 to 47 s each on one H100.", "r²SCAN single point, with a search for lower electronic states, in the DFT code, 7 runs (140 to 141 atoms): 48 to 86 s each on one H200.", "PBEsol single point, with a search for lower electronic states, in the DFT code (140 atoms): 589 s on 16 vCPUs (AMD EPYC).", "PBEsol single point, with a search for lower electronic states, in the DFT code, 4 runs (140 to 141 atoms): 20 to 44 s each on one H200.", "RPBE single point, with a search for lower electronic states, in the DFT code (140 atoms): 654 s on 16 vCPUs (AMD EPYC).", "RPBE single point, with a search for lower electronic states, in the DFT code, 3 runs (140 to 141 atoms): 31 to 37 s each on one H200.", "r²SCAN relaxation (140 atoms): 17 s on one H100.", "r²SCAN relaxation, 4 runs (140 to 141 atoms): 319 to 530 s each on 16 vCPUs (AMD EPYC, Intel Xeon).", "r²SCAN relaxation (140 atoms): 20 s on one H200.", "RPBE single point, with a search for lower electronic states, in the DFT code (140 atoms): 34 s on one H100."]}